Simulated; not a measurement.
{"material": "I4/mmm NbPd₃(112) on R-3 La₄Ti₃O₁₂(0001)", "family": "metals on semiconductors and insulators", "design": {"substrate": "La4Ti3O12", "film": "NbPd3", "fit": 1}, "method": "One abrupt interface between two stoichiometric slabs in vacuum, at 0 K, with the film strained to the substrate. Indices are on the axes of each space group's standard setting. Each crystal was relaxed beforehand in r²SCAN+rVV10 in VASP. The learned potential PET-MAD ranked its faces and endings, and with D3 chose the arrangement, and but for magnetic metals and some other magnets set the film's thinning and inner displacements and each slab's far face, which DFT holds as they are. r²SCAN+rVV10 in our DFT code (PAW, 480 eV, dipole correction) relaxed up to 6 Å on each side of the interface, and the same atoms of each slab alone, for up to three pairs of endings. The values are those of the pair with the highest work of separation less the cost of its two cuts, which is the potential's less what the bare slabs gain in DFT. Band edges are those of the unstrained bulk crystals in HSE06, plus any spin–orbit shift from r²SCAN in VASP, lined up by the atoms' potentials in each slab's middle, and followed to the interface along any field there.", "check_against_measurements": {"summary": "The barriers were compared with published measurements on 249 pairs, whatever face was measured and with a pair's two barriers related by its measured gap, and were 0.45 eV off for electrons and 0.53 for holes (root mean square), with the largest misses on wide gaps. Their differences between two substrates under one metal beat predicting none, though for electrons only narrowly without the gaps of over 5 eV, but those between two metals on one substrate didn't: they were 0.44 eV off against 0.38, though 70% of those measured at 0.2 eV or more had the right sign. The works were compared with those of 62 pairs, mostly from liquid drops on ceramics or glass and then raised by 28% (the median by which the solid metals' calculated surface energies exceed their liquids' measured surface tensions), and were 0.76 J/m² too high on average, most of all on nitrides, SiC and diamond, and their differences were worse than predicting none (1.04 against 0.54 J/m²). The dipole is unchecked. Where two metals' barriers were calculated to differ by 0.65 eV or more, the measured difference was typically a third of that, so a ranking of metals is the calculation's, and may not hold in real contacts. The 25 electron barriers that were calculated at 0.6 eV or less, with 1.5 eV or more for holes, were 0.5 eV too low on average. About a fifth of the library was added after this comparison: most of its magnets, ordered alloys and semimetals, every crystal of over 24 atoms, and those with Pr, Nd or a noble gas. Eleven electron barriers with those metals, seven of them Cr's, were then 0.77 eV off, or 0.43 without Cr on BN, which was 2.2 eV too low. Three more were stopped unfinished.", "properties": {"electron barrier": {"bar": "missed, with an error in a change of substrate of 0.63 eV, against a bar of 0.40 and 1.31 for predicting no change", "least_change_taken_as_resolved": "0.65 eV"}, "hole barrier": {"bar": "missed, with an error in a change of substrate of 0.80 eV, against a bar of 0.40 and 1.71 for predicting no change", "least_change_taken_as_resolved": "0.8 eV"}}, "failed": {"a barrier's change between two metals on one substrate": "an error of 0.44 eV, against a bar of 0.40 and 0.38 for predicting no change", "work of separation": "an error in a change of 1.04 J/m², against a bar of 0.45 and 0.54 for predicting no change"}}, "known_limit": "Against measurements of liquid metals on crystals with a gap, this method's works of separation did worse than predicting no change. They are those of ideal, clean faces, and can be many times the measured ones, above all on diamond, SiC and nitrides. Our DFT code often warns that a k-mesh, which is shifted off Γ, lacks the crystal's symmetry. For 107 bulk crystals with that warning, the HSE06 gaps were within 0.1 eV of VASP's. Its effect on the slabs is untested.", "warnings": ["Nothing tests how far the two crystals would react in time, or whether this interface could be grown. Other faces, endings or oxygen contents can give very different values."], "caution": "Some of these results are doubtful; see the notes after them.", "substrate": {"formula": "La4Ti3O12", "space_group": "R-3", "lattice_lengths_A": [5.55, 5.55, 26.082], "face": "(0001)", "cells_in_the_ending": 1, "outer_planes_before_relaxing": "La, O₃ at 0.3 Å, Ti at 1.1 Å, LaO₃ at 2.4 Å", "on_the_relaxed_bare_face": "each element's outermost atom lies at a depth of 0.0 Å for La, 0.0 Å for O and 0.8 Å for Ti", "hse06_gap_eV": 4.5, "r2scan_rvv10_gap_without_spin_orbit_coupling_eV": 3.38, "spin_orbit_coupling_included": true, "bare_ionisation_energy_eV": 6.14, "bare_electron_affinity_eV": 1.64}, "film": {"formula": "NbPd3", "space_group": "I4/mmm", "lattice_lengths_A": [3.896, 3.896, 7.995], "face": "(112)", "cells_in_the_ending": 1, "outer_planes_before_relaxing": "NbPd₃, NbPd₃ at 2.3 Å", "on_the_relaxed_bare_face": "each element's outermost atom lies at a depth of 0.0 Å for Pd and 0.2 Å for Nb", "note": "The lattice lengths are the unstrained crystal's, and the bare levels the strained film's.", "bare_work_function_eV": 4.94}, "fit": "2 cells of NbPd₃(112) on 2 of La₄Ti₃O₁₂(0001), with [1-10] along [1-210], in 53.3 Å² and 162 atoms; the film is strained by +0.7% and −1.0% in the plane and +0.3% along its normal", "values": {"electron_barrier_eV": 0.44, "hole_barrier_eV": 4.06, "work_of_separation_J_per_m2": 1.65, "shortest_distance_across_A": 1.97, "interface_dipole_eV": 2.86}, "standard_errors": {"electron_barrier_eV": 0.2, "hole_barrier_eV": 0.2, "interface_dipole_eV": 0.2}, "definitions": {"electron_barrier_eV": "The substrate's conduction edge less the Fermi level.", "hole_barrier_eV": "The Fermi level less the substrate's valence edge.", "work_of_separation_J_per_m2": "The energy to part the interface into two relaxed slabs, with the film still strained.", "shortest_distance_across_A": "The shortest distance between an atom of the substrate and one of the film.", "interface_dipole_eV": "How far joining raises the film's levels against the substrate's, from where a common vacuum level puts them.", "standard_errors": "Rough allowances for tied endings, a field in a slab, charge in r²SCAN's bands or a semimetal's gap on the k-mesh. They aren't statistical, and leave out the method's own error."}, "search": ["the learned potential PET-MAD, with D3's dispersion, relaxed 32 placings, and has a work of separation of 1.90 J/m² for this one", "La₄Ti₃O₁₂ ends, before relaxing and in one cell of its face, in La, O₃ at 0.3 Å, Ti at 1.1 Å, LaO₃ at 2.4 Å", "NbPd₃ ends, before relaxing and in one cell of its face, in NbPd₃, NbPd₃ at 2.3 Å"], "other_endings": [], "bonding": "shortest distance across 1.97 Å (Nb–O, the film's atom first); contacts within 1.17 times their covalent radii and 0.7 Å of both atoms' shortest: Nb–O 3.7 per nm² at 1.97–1.98 Å, Pd–La 3.7 per nm² at 2.67–2.69 Å", "structure": {"cell_A": [[5.55, 0.0, 0.0], [0.0, 9.612, 0.0], [0.0, 0.0, 51.2]], "symbols": "La O O O Ti La O O O Ti O O O La Ti O O O La La O O O Ti La O O O Ti O O O La Ti O O O La La O O O Ti La O O O Ti O O O La Ti O O O La La O O O Ti La O O O Ti O O O La Ti O O O La La O O O Ti La O O O Ti O O O La Ti O O O La La O O O Ti La O O O Ti O O O La Ti O O O La Nb Pd Pd Pd Nb Pd Pd Pd Nb Pd Pd Pd Nb Pd Pd Pd Nb Pd Pd Pd Nb Pd Pd Pd Nb Pd Pd Pd Nb Pd Pd Pd Nb Pd Pd Pd Nb Pd Pd Pd Nb Pd Pd Pd Nb Pd Pd Pd", "substrate_atoms": 114, "positions_from_the_learned_potential_A": [[5.55, 3.21, 6.7], [3.93, 0.42, 6.73], [1.17, 1.2, 6.73], [3.22, 3.19, 6.73], [2.77, 1.6, 7.51], [2.77, 4.81, 8.64], [1.53, 2.73, 8.84], [4.36, 2.11, 8.85], [5.19, 4.77, 8.84], [0.0, 3.2, 9.98], [4.01, 3.71, 11.04], [1.22, 4.29, 11.03], [0.34, 1.61, 11.03], [2.77, 1.6, 11.13], [2.77, 4.81, 12.32], [4.31, 1.14, 13.13], [1.6, 0.5, 13.13], [2.41, 3.17, 13.13], [0.0, 3.2, 13.43], [2.77, 1.6, 15.13], [4.01, 3.67, 15.43], [1.17, 4.3, 15.43], [0.37, 1.64, 15.43], [0.0, 0.0, 16.25], [5.55, 3.2, 17.43], [4.32, 1.08, 17.55], [1.55, 0.52, 17.55], [2.45, 3.2, 17.55], [2.77, 1.6, 18.63], [1.23, 2.12, 19.71], [4.0, 2.68, 19.71], [3.1, 0.0, 19.71], [0.0, 0.0, 19.83], [5.55, 3.2, 21.01], [4.31, 4.34, 21.83], [1.6, 3.71, 21.83], [5.18, 1.57, 21.83], [2.77, 1.6, 22.13], [2.77, 4.81, 23.83], [1.24, 2.07, 24.13], [3.95, 2.7, 24.13], [3.14, 0.04, 24.13], [0.0, 3.2, 24.94], [2.77, 1.57, 26.07], [4.35, 4.25, 26.32], [1.56, 3.66, 26.29], [5.23, 1.54, 26.19], [0.01, 0.02, 27.31], [4.25, 0.77, 28.57], [1.43, 1.06, 28.22], [3.11, 3.32, 28.58], [0.02, 3.18, 28.47], [2.75, 1.59, 29.71], [1.34, 2.46, 30.44], [4.07, 2.13, 31.09], [5.22, 4.71, 30.39], [0.08, 0.02, 30.67], [2.77, 8.02, 6.7], [1.16, 5.23, 6.73], [3.95, 6.0, 6.73], [0.45, 8.0, 6.73], [5.55, 6.41, 7.51], [5.55, 0.0, 8.64], [4.31, 7.53, 8.84], [1.59, 6.92, 8.85], [2.42, 9.57, 8.84], [2.78, 8.01, 9.98], [1.23, 8.52, 11.04], [3.99, 9.1, 11.03], [3.11, 6.42, 11.03], [0.0, 6.41, 11.13], [5.55, 9.61, 12.32], [1.54, 5.94, 13.13], [4.38, 5.31, 13.13], [5.18, 7.97, 13.13], [2.77, 8.01, 13.43], [-0.0, 6.41, 15.13], [1.24, 8.48, 15.43], [3.95, 9.11, 15.43], [3.14, 6.44, 15.43], [2.77, 4.81, 16.25], [2.77, 8.01, 17.43], [1.55, 5.89, 17.55], [4.32, 5.33, 17.55], [5.23, 8.01, 17.55], [-0.0, 6.41, 18.63], [4.0, 6.93, 19.71], [1.23, 7.49, 19.71], [0.32, 4.81, 19.71], [2.77, 4.81, 19.83], [2.77, 8.01, 21.01], [1.54, 9.15, 21.83], [4.38, 8.51, 21.83], [2.41, 6.37, 21.83], [-0.0, 6.41, 22.13], [-0.0, 9.61, 23.83], [4.01, 6.87, 24.13], [1.17, 7.51, 24.13], [0.37, 4.84, 24.13], [2.77, 8.01, 24.94], [5.55, 6.42, 26.08], [1.5, 8.94, 26.28], [4.24, 8.55, 26.35], [2.47, 6.32, 26.16], [2.76, 4.83, 27.3], [1.12, 5.38, 28.27], [3.87, 5.98, 28.47], [0.19, 8.13, 28.59], [2.72, 8.06, 28.53], [0.01, 6.34, 29.71], [4.41, 7.31, 31.03], [1.61, 6.82, 30.41], [2.47, 9.53, 30.38], [2.71, 4.73, 30.61], [1.43, 0.49, 44.28], [4.2, 0.52, 44.5], [0.04, 7.77, 44.45], [2.82, 7.77, 44.45], [4.2, 8.59, 42.27], [1.43, 8.55, 42.19], [2.82, 1.37, 42.17], [0.04, 1.37, 42.17], [1.43, 2.21, 39.92], [4.2, 2.21, 39.92], [0.04, 9.42, 39.92], [2.81, 9.42, 39.92], [4.18, 0.68, 37.67], [1.43, 0.68, 37.67], [2.82, 7.88, 37.68], [0.04, 7.89, 37.66], [1.48, 8.7, 35.39], [4.18, 8.73, 35.42], [0.03, 1.54, 35.44], [2.82, 1.55, 35.37], [4.22, 2.38, 33.03], [1.39, 2.4, 33.11], [2.8, 9.56, 33.15], [0.03, 9.55, 33.31], [1.43, 5.3, 44.28], [4.2, 5.33, 44.5], [0.04, 2.96, 44.45], [2.82, 2.96, 44.45], [4.2, 3.79, 42.27], [1.43, 3.75, 42.19], [2.82, 6.17, 42.17], [0.04, 6.17, 42.17], [1.43, 7.02, 39.92], [4.2, 7.02, 39.92], [0.04, 4.61, 39.92], [2.81, 4.61, 39.92], [4.22, 5.49, 37.67], [1.41, 5.49, 37.66], [2.81, 3.09, 37.66], [0.04, 3.08, 37.68], [1.37, 3.91, 35.38], [4.22, 3.93, 35.42], [0.04, 6.35, 35.36], [2.82, 6.33, 35.44], [4.2, 7.22, 32.97], [1.47, 7.19, 33.09], [2.84, 4.75, 33.28], [0.05, 4.75, 33.12]], "relaxed_positions_A": [[5.55, 3.21, 6.7], [3.93, 0.42, 6.73], [1.17, 1.2, 6.73], [3.22, 3.19, 6.73], [2.77, 1.6, 7.51], [2.77, 4.81, 8.64], [1.53, 2.73, 8.84], [4.36, 2.11, 8.85], [5.19, 4.77, 8.84], [0.0, 3.2, 9.98], [4.01, 3.71, 11.04], [1.22, 4.29, 11.03], [0.34, 1.61, 11.03], [2.77, 1.6, 11.13], [2.77, 4.81, 12.32], [4.31, 1.14, 13.13], [1.6, 0.5, 13.13], [2.41, 3.17, 13.13], [0.0, 3.2, 13.43], [2.77, 1.6, 15.13], [4.01, 3.67, 15.43], [1.17, 4.3, 15.43], [0.37, 1.64, 15.43], [0.0, 0.0, 16.25], [5.55, 3.2, 17.43], [4.32, 1.08, 17.55], [1.55, 0.52, 17.55], [2.45, 3.2, 17.55], [2.77, 1.6, 18.63], [1.23, 2.12, 19.71], [4.0, 2.68, 19.71], [3.1, 0.0, 19.71], [0.0, 0.0, 19.83], [5.55, 3.2, 21.01], [4.31, 4.34, 21.83], [1.6, 3.71, 21.83], [5.18, 1.57, 21.83], [2.77, 1.6, 22.13], [2.77, 4.81, 23.83], [1.24, 2.07, 24.13], [3.95, 2.7, 24.13], [3.14, 0.04, 24.13], [0.0, 3.2, 24.94], [2.78, 1.57, 26.1], [4.35, 4.26, 26.3], [1.57, 3.66, 26.26], [5.22, 1.56, 26.19], [0.02, 0.02, 27.32], [4.24, 0.76, 28.56], [1.43, 1.05, 28.2], [3.11, 3.3, 28.55], [0.03, 3.18, 28.46], [2.77, 1.58, 29.73], [1.32, 2.44, 30.41], [4.05, 2.12, 31.1], [5.21, 4.7, 30.38], [0.1, 0.04, 30.67], [2.77, 8.02, 6.7], [1.16, 5.23, 6.73], [3.95, 6.0, 6.73], [0.45, 8.0, 6.73], [5.55, 6.41, 7.51], [5.55, 0.0, 8.64], [4.31, 7.53, 8.84], [1.59, 6.92, 8.85], [2.42, 9.57, 8.84], [2.78, 8.01, 9.98], [1.23, 8.52, 11.04], [3.99, 9.1, 11.03], [3.11, 6.42, 11.03], [0.0, 6.41, 11.13], [5.55, 9.61, 12.32], [1.54, 5.94, 13.13], [4.38, 5.31, 13.13], [5.18, 7.97, 13.13], [2.77, 8.01, 13.43], [0.0, 6.41, 15.13], [1.24, 8.48, 15.43], [3.95, 9.11, 15.43], [3.14, 6.44, 15.43], [2.77, 4.81, 16.25], [2.77, 8.01, 17.43], [1.55, 5.89, 17.55], [4.32, 5.33, 17.55], [5.23, 8.01, 17.55], [0.0, 6.41, 18.63], [4.0, 6.93, 19.71], [1.23, 7.49, 19.71], [0.32, 4.81, 19.71], [2.77, 4.81, 19.83], [2.77, 8.01, 21.01], [1.54, 9.15, 21.83], [4.38, 8.51, 21.83], [2.41, 6.37, 21.83], [0.0, 6.41, 22.13], [0.0, 9.61, 23.83], [4.01, 6.87, 24.13], [1.17, 7.51, 24.13], [0.37, 4.84, 24.13], [2.77, 8.01, 24.94], [5.55, 6.43, 26.13], [1.48, 8.96, 26.25], [4.23, 8.56, 26.34], [2.47, 6.34, 26.16], [2.77, 4.83, 27.31], [1.13, 5.36, 28.25], [3.9, 5.99, 28.44], [0.19, 8.1, 28.56], [2.73, 8.05, 28.54], [-0.01, 6.35, 29.73], [4.43, 7.3, 31.04], [1.62, 6.79, 30.39], [2.45, 9.51, 30.38], [2.69, 4.71, 30.63], [1.42, 0.54, 44.32], [4.2, 0.57, 44.55], [0.04, 7.81, 44.49], [2.81, 7.82, 44.49], [4.2, 8.64, 42.32], [1.42, 8.6, 42.24], [2.81, 1.41, 42.22], [0.04, 1.41, 42.22], [1.42, 2.26, 39.97], [4.2, 2.26, 39.97], [0.04, 9.47, 39.97], [2.81, 9.47, 39.97], [4.2, 0.72, 37.71], [1.43, 0.71, 37.71], [2.81, 7.91, 37.73], [0.04, 7.92, 37.7], [1.47, 8.7, 35.44], [4.18, 8.77, 35.5], [0.03, 1.56, 35.48], [2.82, 1.57, 35.42], [4.19, 2.38, 33.06], [1.39, 2.43, 33.15], [2.8, 9.57, 33.22], [0.02, 9.57, 33.34], [1.42, 5.35, 44.32], [4.2, 5.37, 44.55], [0.04, 3.01, 44.49], [2.81, 3.01, 44.49], [4.2, 3.83, 42.32], [1.42, 3.8, 42.24], [2.81, 6.22, 42.22], [0.04, 6.22, 42.22], [1.42, 7.07, 39.97], [4.2, 7.06, 39.97], [0.04, 4.66, 39.97], [2.81, 4.66, 39.97], [4.2, 5.52, 37.71], [1.41, 5.52, 37.71], [2.81, 3.11, 37.7], [0.04, 3.11, 37.72], [1.38, 3.91, 35.42], [4.22, 3.96, 35.49], [0.03, 6.38, 35.4], [2.82, 6.36, 35.47], [4.21, 7.24, 32.99], [1.48, 7.22, 33.14], [2.84, 4.77, 33.31], [0.03, 4.78, 33.18]], "largest_force_eV_per_A": 0.031}, "notes_on_the_results": {"warnings": ["The Fermi level has reached r²SCAN's own conduction band, whose carriers hold it back, so the barriers are less sure. The edges are read just behind the relaxed atoms."]}, "run_times": ["structure search with the learned potential PET-MAD and D3 (162 atoms): 292 s on 16 vCPUs (AMD EPYC).", "r²SCAN+rVV10 potentials and edges of a bulk crystal in our DFT code (19 atoms): 8 s on 16 vCPUs (AMD EPYC).", "HSE06 band edges of a bulk crystal in our DFT code (19 atoms): 15 s on 60 vCPUs (AMD EPYC).", "r²SCAN+rVV10 relaxation of a slab in our DFT code, 3 runs (48 to 162 atoms): 49 to 816 s each on 16 vCPUs (AMD EPYC).", "r²SCAN+rVV10 single point of a slab in our DFT code (162 atoms): 350 s on 60 vCPUs (Intel Xeon).", "r²SCAN+rVV10 single point of a slab in our DFT code, 2 runs (48 to 114 atoms): 44 to 215 s each on 16 vCPUs (AMD EPYC)."]}